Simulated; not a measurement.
{"formula": "SrCm2O4", "space_group": "Cmcm", "property": "effective masses", "method": {"name": "r²SCAN without spin–orbit coupling or phonons, as the bare bands' conductivity masses, averaged over each edge's carriers at 300 K", "program": "The DFT code and BoltzTraP2 26.3.1"}, "notes": ["A carrier's mass is the harmonic mean over directions.", "The distance to the next band is the least at one k-point, among the states within 0.1 eV of the edge.", "The moments are held in their order, which a real crystal may have lost at 300 K. Another order, even of nearly the same energy, can halve or double a heavy mass.", "In reality an actinide's 5f bands are much changed by spin–orbit coupling and by correlation, which are left out, so the figures for any edge that is made of them are only a rough guide.", "Coordinates of k are in the reciprocal axes of the conventional cell.", "The remaining notes are on the crystal's structure and ground state.", "Nearly all the compounds of Cm from which the hull is built are copies of like elements' compounds, so a missing competing phase is likelier than usual.", "The gap in r²SCAN is typically 20 to 30% too narrow, by our tests.", "With spin–orbit coupling a gap in r²SCAN is usually too narrow, so it needn't be nearer the real one than the gap without.", "r²SCAN can choose the wrong magnetic order, or give one to a crystal that really has none."], "caution": "Some of these results are doubtful; see the notes after them.", "structure": {"cell": {"a": 3.455, "b": 11.516, "c": 11.367}, "sites": [["Sr", "4c", 0, 0.1141, 0.25], ["Cm", "8f", 0, 0.3681, 0.0745], ["O", "4a", 0, 0, 0], ["O", "4c", 0, 0.463, 0.25], ["O", "8f", 0, 0.266, 0.6117]], "relaxed_in": "r²SCAN", "starting_structure": "a guess, made by putting other elements into another crystal's structure, with its cell estimated from like compounds, by learned potentials and a fit to DFT's volumes"}, "values": {"electron_mass_mₑ": 0.8, "electron_masses_by_direction_mₑ": {"along a": 0.49, "along b": 0.89, "along c": 1.7}, "electron_density_of_states_mass_mₑ": 0.89, "effective_density_of_conduction_states_at_300_K_per_cm3": 2.1e+19, "conduction_bottom_at": "zone-boundary point k = (0, 1, 0)", "distance_to_the_next_conduction_band_of_its_spin_eV": 0.15, "hole_mass_mₑ": 8.1, "hole_masses_by_direction_mₑ": {"along a": 4.7, "along c": 8.3, "along b": 24}, "hole_density_of_states_mass_mₑ": 10, "effective_density_of_valence_states_at_300_K_per_cm3": 8.5e+20, "valence_top_at": "near k = (0.07, 1, 0)", "distance_to_the_next_valence_band_of_its_spin_eV": 0.0}, "ground_state": {"method": "r²SCAN", "program": "dft", "energy_above_hull_meV_per_atom": 41, "magnetic_order": "antiferromagnetic"}, "notes_on_the_results": {"notes": ["The remaining notes are on the crystal's structure and ground state.", "Another structure of this formula, one built by analogy with a form of SrNd₂O₄, in space group Pnma, lies 31 meV per atom below the crystal.", "In rougher runs, whose k-points may differ, another magnetic order lies only 2.9 meV per Cm above the one that is given, and has a gap in r²SCAN that is about 0.3 eV narrower."], "on_the_method": {"known_error": "We have no test on magnets or on bands as narrow as its holes', whose masses depend strongly on the functional, and whose real carriers often hop as small polarons."}}, "run_times": {"this_property": ["r²SCAN single point with band energies, 6 runs (14 atoms, 192 k-points, spin-polarised): from 77 s (bands at 54 k-points) to 3.2 min (bands at 320 k-points) on 16 vCPUs (Intel Xeon), summing to 13 min.", "BoltzTraP2, band interpolation and Boltzmann transport (14 atoms, 16 bands, 536 irreducible k-points): 22 s on 4 vCPUs (Intel Xeon).", "Together these used 3.6 vCPU-hours."]}}